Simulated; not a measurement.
{"formula": "BaTiV2O8", "space_group": "C2/m", "property": "band gap", "method": {"name": "HSE06, without phonons or spin–orbit coupling, but for the values that name the coupling", "program": "dft", "known_error": "In our tests on 25 oxides of early transition metals to which it gave 2 to 4 eV, HSE06 missed the measured gap, mostly an edge of absorption, by 0.4 eV on average, and was usually too wide."}, "notes": ["HSE06's band edges were sought on its k-mesh, at points where the ground state's bands lie at or near their edges, and where its own levels pointed to a narrower gap. So a place that symmetry doesn't fix is usually taken from those bands, and is only rough.", "Coordinates of k are in the reciprocal axes of the conventional cell."], "structure": {"cell": {"a": 8.729, "b": 5.576, "c": 7.579, "beta": 93.56}, "sites": [["Ba", "2a", 0, 0, 0], ["Ti", "2c", 0, 0, 0.5], ["V", "4i", 0.369, 0, 0.7093], ["O", "4i", 0.2172, 0, 0.5583], ["O", "4i", 0.3131, 0, 0.9141], ["O", "8j", 0.0224, 0.2419, 0.3158]], "relaxed_in": "r²SCAN", "starting_structure": "a guess, made by putting other elements into another crystal's structure, and relaxing or resizing it with learned potentials"}, "values": {"band_gap_eV": 3.86, "gap_type": "indirect", "valence_top_at": "near k = (0.2, 0, −0.36)", "conduction_bottom_at": "Γ", "least_direct_gap_eV": 3.93, "least_direct_gap_at": "Γ", "band_gap_with_spin_orbit_eV": 3.86}, "ground_state": {"method": "r²SCAN", "program": "dft", "energy_above_hull_meV_per_atom": 0, "band_gap_eV": 2.77, "magnetic_order": "none"}, "notes_on_the_results": {"notes": ["Spin–orbit coupling doesn't change the gap in r²SCAN on this structure, and so is taken not to change HSE06's."]}, "run_times": {"this_property": ["HSE06 single point with band energies (12 atoms, 48 k-points, bands at 7 k-points): 23 s on 16 vCPUs (AMD EPYC).", "r²SCAN+SOC single point with band energies (12 atoms, 48 k-points, with a search for the band edges over many further k-points): 11 s on 16 vCPUs (AMD EPYC).", "Together these used 9.1 vCPU-minutes.", "Of these, the runs added for a study of the band edges with spin–orbit coupling (methods run: r²SCAN+SOC) used 2.9 vCPU-minutes.", "A calculation may also rest on runs that weren't added for it."]}}